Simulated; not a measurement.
{"material": "P6₃/mmc Ho(0001) on P-31m InSiTe₃(0001)", "family": "metals on semiconductors and insulators", "design": {"substrate": "InSiTe3", "film": "Ho", "fit": 1}, "method": "One abrupt interface between two stoichiometric slabs in vacuum, at 0 K, with the film strained to the substrate. Indices are on the axes of each space group's standard setting. Each crystal was relaxed beforehand in r²SCAN+rVV10 in VASP. The learned potential PET-MAD ranked its faces and endings, and with D3 chose the arrangement, and but for magnetic metals and some other magnets set the film's thinning and inner displacements and each slab's far face, which DFT holds as they are. r²SCAN+rVV10 in our DFT code (PAW, 480 eV, dipole correction) relaxed up to 6 Å on each side of the interface, and the same atoms of each slab alone, for up to three pairs of endings. The values are those of the pair with the highest work of separation less the cost of its two cuts, which is the potential's less what the bare slabs gain in DFT. Band edges are those of the unstrained bulk crystals in HSE06, plus any spin–orbit shift from r²SCAN in VASP, lined up by the atoms' potentials in each slab's middle, and followed to the interface along any field there.", "check_against_measurements": {"summary": "The barriers were compared with published measurements on 249 pairs, whatever face was measured and with a pair's two barriers related by its measured gap, and were 0.45 eV off for electrons and 0.53 for holes (root mean square), with the largest misses on wide gaps. Their differences between two substrates under one metal beat predicting none, though for electrons only narrowly without the gaps of over 5 eV, but those between two metals on one substrate didn't: they were 0.44 eV off against 0.38, though 70% of those measured at 0.2 eV or more had the right sign. The works were compared with those of 62 pairs, mostly from liquid drops on ceramics or glass and then raised by 28% (the median by which the solid metals' calculated surface energies exceed their liquids' measured surface tensions), and were 0.76 J/m² too high on average, most of all on nitrides, SiC and diamond, and their differences were worse than predicting none (1.04 against 0.54 J/m²). The dipole is unchecked. Where two metals' barriers were calculated to differ by 0.65 eV or more, the measured difference was typically a third of that, so a ranking of metals is the calculation's, and may not hold in real contacts. The 25 electron barriers that were calculated at 0.6 eV or less, with 1.5 eV or more for holes, were 0.5 eV too low on average. About a fifth of the library was added after this comparison: most of its magnets, ordered alloys and semimetals, every crystal of over 24 atoms, and those with Pr, Nd or a noble gas. Eleven electron barriers with those metals, seven of them Cr's, were then 0.77 eV off, or 0.43 without Cr on BN, which was 2.2 eV too low. Three more were stopped unfinished.", "properties": {"electron barrier": {"bar": "missed, with an error in a change of substrate of 0.63 eV, against a bar of 0.40 and 1.31 for predicting no change", "least_change_taken_as_resolved": "0.65 eV"}, "hole barrier": {"bar": "missed, with an error in a change of substrate of 0.80 eV, against a bar of 0.40 and 1.71 for predicting no change", "least_change_taken_as_resolved": "0.8 eV"}}, "failed": {"a barrier's change between two metals on one substrate": "an error of 0.44 eV, against a bar of 0.40 and 0.38 for predicting no change", "work of separation": "an error in a change of 1.04 J/m², against a bar of 0.45 and 0.54 for predicting no change"}}, "known_limit": "Against measurements of liquid metals on crystals with a gap, this method's works of separation did worse than predicting no change. They are those of ideal, clean faces, and can be many times the measured ones, above all on diamond, SiC and nitrides. Where our DFT code holds a lanthanide's 4f shell in the core, it uses pslibrary's PAW files with an added f projector. That projector was set by agreement with VASP, so a repeat in VASP isn't wholly independent.", "warnings": ["The 4f electrons of Ho are held in the core, as for a trivalent atom, by pslibrary's PAW files with an added f projector that was set by agreement with VASP.", "Nothing tests how far the two crystals would react in time, or whether this interface could be grown. Other faces, endings or oxygen contents can give very different values."], "caution": "Some of these results are doubtful; see the notes after them.", "substrate": {"formula": "InSiTe3", "space_group": "P-31m", "lattice_lengths_A": [7.08, 7.08, 7.206], "face": "(0001)", "cells_in_the_ending": 1, "outer_planes_before_relaxing": "Te₃, Si at 0.7 Å, In₂ at 1.9 Å", "on_the_relaxed_bare_face": "each element's outermost atom lies at a depth of 0.0 Å for Te, 0.7 Å for Si and 1.9 Å for In", "hse06_gap_eV": 0.87, "r2scan_rvv10_gap_without_spin_orbit_coupling_eV": 0.67, "spin_orbit_coupling_included": true, "bare_ionisation_energy_eV": 5.44, "bare_electron_affinity_eV": 4.57}, "film": {"formula": "Ho", "space_group": "P6_3/mmc", "lattice_lengths_A": [3.595, 3.595, 5.544], "face": "(0001)", "cells_in_the_ending": 1, "outer_planes_before_relaxing": "Ho, Ho at 2.8 Å", "note": "The lattice lengths are the unstrained crystal's, and the bare levels the strained film's.", "bare_work_function_eV": 3.41}, "fit": "4 cells of Ho(0001) on 1 of InSiTe₃(0001), with [2-1-10] along [11-20], in 43.4 Å² and 60 atoms; the film is strained by −1.5% and −1.5% in the plane and +1.3% along its normal", "values": {"electron_barrier_eV": 0.03, "hole_barrier_eV": 0.85, "work_of_separation_J_per_m2": 2.0, "shortest_distance_across_A": 2.87, "interface_dipole_eV": -1.18}, "standard_errors": {"electron_barrier_eV": 0.2, "hole_barrier_eV": 0.2, "interface_dipole_eV": 0.2}, "definitions": {"electron_barrier_eV": "The substrate's conduction edge less the Fermi level.", "hole_barrier_eV": "The Fermi level less the substrate's valence edge.", "work_of_separation_J_per_m2": "The energy to part the interface into two relaxed slabs, with the film still strained.", "shortest_distance_across_A": "The shortest distance between an atom of the substrate and one of the film.", "interface_dipole_eV": "How far joining raises the film's levels against the substrate's, from where a common vacuum level puts them.", "standard_errors": "Rough allowances for tied endings, a field in a slab, charge in r²SCAN's bands or a semimetal's gap on the k-mesh. They aren't statistical, and leave out the method's own error."}, "search": ["the learned potential PET-MAD, with D3's dispersion, relaxed 32 placings, and has a work of separation of 1.96 J/m² for this one", "InSiTe₃ ends, before relaxing and in one cell of its face, in Te₃, Si at 0.7 Å, In₂ at 1.9 Å", "Ho ends, before relaxing and in one cell of its face, in Ho, Ho at 2.8 Å", "the potential has no spin, and was given Y in place of Ho"], "other_endings": [], "bonding": "shortest distance across 2.87 Å (Ho–Si, the film's atom first); contacts within 1.17 times their covalent radii and 0.7 Å of both atoms' shortest: Ho–Si 4.6 per nm² at 2.87–3.04 Å, Ho–Te 18.4 per nm² at 2.90–3.27 Å", "structure": {"cell_A": [[7.08, 0.0, 0.0], [-3.54, 6.131, 0.0], [0.0, 0.0, 53.76]], "symbols": "Te Te Te Si In In Si Te Te Te Te Te Te Si In In Si Te Te Te Te Te Te Si In In Si Te Te Te Te Te Te Si In In Si Te Te Te Ho Ho Ho Ho Ho Ho Ho Ho Ho Ho Ho Ho Ho Ho Ho Ho Ho Ho Ho Ho", "substrate_atoms": 40, "positions_from_the_learned_potential_A": [[4.74, 4.05, 7.33], [1.2, 2.07, 7.33], [1.14, 6.13, 7.33], [3.54, 6.13, 8.07], [0.0, 4.09, 9.22], [3.54, 2.05, 9.22], [0.0, 0.0, 10.37], [-1.2, 2.08, 11.11], [2.34, 4.05, 11.11], [2.4, -0.0, 11.11], [-2.34, 4.05, 14.52], [1.2, 2.08, 14.52], [1.14, 6.13, 14.52], [0.0, 0.0, 15.26], [0.0, 4.09, 16.42], [3.54, 2.04, 16.42], [0.0, 0.0, 17.57], [-1.2, 2.08, 18.32], [2.34, 4.05, 18.32], [2.4, -0.0, 18.32], [-2.34, 4.05, 21.73], [1.2, 2.08, 21.73], [1.14, 6.13, 21.73], [0.0, 0.0, 22.47], [0.0, 4.09, 23.62], [3.54, 2.04, 23.62], [0.0, 0.0, 24.78], [-1.2, 2.08, 25.52], [2.34, 4.05, 25.52], [2.4, -0.0, 25.52], [4.64, 4.21, 28.84], [1.14, 1.87, 28.79], [1.35, 6.11, 28.8], [0.0, 0.01, 30.08], [0.05, 4.04, 30.33], [3.56, 2.0, 30.38], [-0.02, 0.11, 32.55], [-1.36, 2.45, 32.52], [2.3, 3.7, 32.49], [-0.84, 5.98, 32.48], [6.0, 1.42, 46.43], [0.69, 2.45, 43.64], [6.0, 1.43, 40.73], [0.69, 2.47, 37.86], [6.06, 1.3, 35.2], [2.46, 1.42, 46.43], [4.23, 2.45, 43.64], [2.46, 1.43, 40.73], [4.24, 2.47, 37.83], [2.45, 1.56, 34.93], [4.23, 4.48, 46.43], [-1.08, 5.52, 43.64], [4.23, 4.5, 40.73], [-1.1, 5.56, 37.74], [4.29, 4.51, 34.72], [0.69, 4.48, 46.43], [2.46, 5.52, 43.64], [0.69, 4.5, 40.73], [2.46, 5.45, 37.84], [0.6, 4.49, 34.89]], "relaxed_positions_A": [[4.74, 4.05, 7.33], [1.2, 2.07, 7.33], [1.14, 6.13, 7.33], [3.54, 6.13, 8.07], [0.0, 4.09, 9.22], [3.54, 2.05, 9.22], [0.0, 0.0, 10.37], [-1.2, 2.08, 11.11], [2.34, 4.05, 11.11], [2.4, 0.0, 11.11], [-2.34, 4.05, 14.52], [1.2, 2.08, 14.52], [1.14, 6.13, 14.52], [0.0, 0.0, 15.26], [0.0, 4.09, 16.42], [3.54, 2.04, 16.42], [0.0, 0.0, 17.57], [-1.2, 2.08, 18.32], [2.34, 4.05, 18.32], [2.4, 0.0, 18.32], [-2.34, 4.05, 21.73], [1.2, 2.08, 21.73], [1.14, 6.13, 21.73], [0.0, 0.0, 22.47], [0.0, 4.09, 23.62], [3.54, 2.04, 23.62], [0.0, 0.0, 24.78], [-1.2, 2.08, 25.52], [2.34, 4.05, 25.52], [2.4, 0.0, 25.52], [4.63, 4.23, 28.9], [1.13, 1.88, 28.85], [1.35, 6.12, 28.85], [-0.01, 0.02, 30.15], [0.02, 4.05, 30.38], [3.57, 2.01, 30.45], [-0.02, 0.08, 32.59], [-1.37, 2.51, 32.61], [2.28, 3.75, 32.57], [-0.84, 6.0, 32.59], [5.99, 1.42, 46.27], [0.68, 2.45, 43.47], [5.99, 1.43, 40.56], [0.68, 2.45, 37.82], [6.08, 1.28, 35.21], [2.45, 1.42, 46.27], [4.22, 2.45, 43.47], [2.45, 1.43, 40.56], [4.26, 2.46, 37.78], [2.47, 1.58, 35.0], [4.22, 4.48, 46.27], [-1.09, 5.51, 43.47], [4.22, 4.49, 40.56], [-1.12, 5.56, 37.71], [4.32, 4.49, 34.75], [0.68, 4.48, 46.27], [2.45, 5.51, 43.47], [0.68, 4.49, 40.56], [2.45, 5.42, 37.8], [0.58, 4.51, 34.96]], "largest_force_eV_per_A": 0.025}, "notes_on_the_results": {"warnings": ["The Fermi level has reached r²SCAN's own conduction band, whose carriers hold it back, so the barriers are less sure. The edges are read just behind the relaxed atoms."]}, "run_times": ["structure search with the learned potential PET-MAD and D3 (60 atoms): 127 s on 16 vCPUs (AMD EPYC).", "r²SCAN+rVV10 potentials and edges of a bulk crystal in our DFT code (10 atoms): 5 s on 16 vCPUs (AMD EPYC).", "HSE06 band edges of a bulk crystal in our DFT code (10 atoms): 15 s on 16 vCPUs (AMD EPYC).", "r²SCAN+rVV10 relaxation of a slab in our DFT code, 3 runs (20 to 60 atoms): 54 to 483 s each on 16 vCPUs (Intel Xeon).", "r²SCAN+rVV10 single point of a slab in our DFT code, 3 runs (20 to 60 atoms): 88 to 669 s each on 16 vCPUs (Intel Xeon)."]}